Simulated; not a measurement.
{"formula": "PdTi3S6", "space_group": "P-31c", "property": "orbital make-up of the electronic states", "method": {"name": "r²SCAN, with Löwdin's projections of the states", "program": "our DFT code", "known_error": "In our tests on 61 crystals, our DFT code and VASP agreed within 0.05 eV on a centre and 1 point on a share nine times in ten, but another choice of orbitals often changes a share by 10 to 60% of itself, and typically moves a centre by 0.1 eV, or by 0.3 for an early metal's d and 0.7 for a metal's p."}, "notes": ["Our DFT code projects the states on free atoms' orbitals, made orthogonal by Löwdin's method, and our own script averages over energy, so counts and shares are approximate.", "A shell's centre is the mean energy of the middle 80% of its filled states, over all its element's atoms, and its marks are the means around their 10% and 90% points. Its count includes its share of the bonds, so a formally empty shell has one too.", "Energies are from the Fermi level, and states are counted down to −12 eV, or −17 for Ti 3d and S 3p. A shell may have gaps between its marks, so its centre is a mean and needn't be a level. Weight in a distant band can pull a mark far out, and the centre too.", "Densities of states are of both spins, and are converged to about 5%, except beside narrow peaks and in dips. Those at the Fermi level are averaged over about 0.1 eV, so beside a steep edge they take in its tail.", "The rest of the states lies in shells that aren't named, such as most elements' outer s, or in no orbital, as between the atoms. Most metals' empty p shells aren't projected on, so their neighbours' counts and shares take in part of that weight."], "values": {"filled_shells": {"Pd 4d": {"electrons_per_atom": 9.0, "centre_eV": -2.98, "lower_mark_eV": -5.3, "upper_mark_eV": -0.9}, "Ti 3d": {"electrons_per_atom": 2.7, "centre_eV": -3.37, "lower_mark_eV": null, "upper_mark_eV": -0.6}, "S 3p": {"electrons_per_atom": 4.6, "centre_eV": -3.84, "lower_mark_eV": -5.7, "upper_mark_eV": -1.7}}, "states_at_the_fermi_level_per_eV_per_atom": 0.29, "mean_states_per_eV_per_atom_in_ranges_from_the_fermi_level": {"−1.5 to 0 eV": 0.36, "−0.3 to 0 eV": 0.34, "0 to 0.3 eV": 0.28, "0 to 1.5 eV": 0.77}, "shares_at_the_fermi_level_percent": {"Ti 3d": 45, "S 3p": 30, "Pd 4d": 20, "the rest": 6}, "states_at_the_fermi_level_per_eV_per_atom_of_its_element": {"Pd 4d": 0.57, "Ti 3d": 0.43, "S 3p": 0.14}}, "structure": {"cell": {"a": 5.938, "c": 11.852}, "sites": [["Pd", "2c", "1/3", "2/3", 0.25], ["Ti", "2b", 0, 0, 0], ["Ti", "4f", "1/3", "2/3", 0.5061], ["S", "12i", 0, 0.3316, 0.6199]], "relaxed_in": "r²SCAN", "starting_structure": "a guess, made by putting other elements into another crystal's structure, and relaxing or resizing it with learned potentials"}, "ground_state": {"method": "r²SCAN", "program": "our DFT code", "energy_above_hull_meV_per_atom": 0, "magnetic_order": "none"}, "notes_on_the_results": {"notes": ["Part of Ti 3d lies far down, among the s bands, which pull its lower mark down to −8.3 eV, so that isn't given as a value.", "Within 1.5 eV of the Fermi level the density of states, per eV and atom and averaged over about 0.1 eV, is highest (1.80) at +1.45 eV. Within 1.5 eV of the Fermi level it is lowest (0.048) at −1.05 eV."]}, "run_times": {"this_property": ["Our DFT code, r²SCAN single point with density of states (20 atoms, 147 k-points, 1,014-point k-mesh for the density of states): 32 s on 16 vCPUs (AMD EPYC)."]}}